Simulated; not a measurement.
{"formula": "FrSc(CO3)2", "space_group": "C2/c", "property": "orbital make-up of the electronic states", "method": {"name": "r²SCAN, with Löwdin's projections of the states", "program": "our DFT code", "known_error": "In our tests on 61 crystals, our DFT code and VASP agreed within 0.05 eV on a centre and 1 point on a share nine times in ten, but another choice of orbitals often changes a share by 10 to 60% of itself, and typically moves a centre by 0.1 eV, or by 0.3 for an early metal's d and 0.7 for a metal's p."}, "notes": ["Our DFT code projects the states on free atoms' orbitals, made orthogonal by Löwdin's method, and our own script averages over energy, so counts and shares are approximate.", "A shell's centre is the mean energy of the middle 80% of its filled states, over all its element's atoms, and its marks are the means around their 10% and 90% points. Its count includes its share of the bonds, so a formally empty shell has one too.", "What a shell has below the lowest energy that is counted, as in the 2s bands of N, O and F, is left out, so its count can be short.", "Energies are from the valence-band top, and states are counted down to −12 eV. A shell may have gaps between its marks, so its centre is a mean and needn't be a level. Weight in a distant band can pull a mark far out, and the centre too.", "The shares of the highest filled and the lowest empty state are means over any states that are degenerate with them. Those within 0.3 eV can differ, since a flatter band nearby can outweigh that state.", "The rest of the states lies in shells that aren't named, such as most elements' outer s, or in no orbital, as between the atoms. Most metals' empty p shells aren't projected on, so their neighbours' counts and shares take in part of that weight.", "The d shell of Sc is wide enough to take in part of the neighbours' states, so its weight in the filled states can be too high.", "The values leave out spin–orbit coupling.", "The remaining notes are on the crystal's structure and ground state.", "Nearly all the compounds of Fr from which the hull is built are copies of like elements' compounds, so a missing competing phase is likelier than usual.", "The gap in r²SCAN is typically 20 to 30% too narrow, by our tests."], "values": {"filled_shells": {"Sc 3d": {"electrons_per_atom": 1.2, "centre_eV": -3.96, "lower_mark_eV": -8.0, "upper_mark_eV": -1.0}, "C 2p": {"electrons_per_atom": 1.4, "centre_eV": -6.17, "lower_mark_eV": -6.9, "upper_mark_eV": -4.6}, "O 2p": {"electrons_per_atom": 4.8, "centre_eV": -3.14, "lower_mark_eV": -7.3, "upper_mark_eV": -0.6}}, "shares_within_0.3_eV_of_the_valence_band_top_percent": {"O 2p": 97, "Sc 3d": 1, "the rest": 1}, "shares_within_0.3_eV_of_the_conduction_band_bottom_percent": {"Sc 3d": 70, "C 2p": 20, "O 2p": 8, "the rest": 1}, "shares_of_the_highest_filled_state_percent": {"O 2p": 99, "the rest": 1}, "shares_of_the_lowest_empty_state_percent": {"Sc 3d": 69, "C 2p": 23, "O 2p": 7, "the rest": 1}}, "structure": {"cell": {"a": 8.94, "b": 9.362, "c": 7.86, "beta": 115.32}, "sites": [["Fr", "4e", 0, 0.1154, 0.25], ["Sc", "4e", 0, 0.6499, 0.25], ["C", "8f", 0.2085, 0.3857, 0.1976], ["O", "8f", 0.0981, 0.3477, 0.0365], ["O", "8f", 0.1557, 0.1848, 0.7235], ["O", "8f", 0.1837, 0.4922, 0.2851]], "relaxed_in": "r²SCAN", "starting_structure": "a guess, made by putting other elements into another crystal's structure, with its cell estimated from like compounds, by learned potentials and a fit to DFT's volumes"}, "ground_state": {"method": "r²SCAN", "program": "our DFT code", "energy_above_hull_meV_per_atom": 0, "magnetic_order": "none"}, "run_times": {"this_property": ["Our DFT code, r²SCAN single point with density of states (20 atoms, 4×4×4 k-mesh, 648-point k-mesh for the density of states): 75 s on 16 vCPUs (Intel Xeon)."]}}